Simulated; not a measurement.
{"material": "Fm-3m MgO(100) on C2/m Ga₂O₃(100)", "family": "junctions of semiconductors and insulators", "design": {"substrate": "Ga2O3", "film": "MgO", "fit": 1}, "method": "One abrupt interface between two stoichiometric slabs in vacuum, at 0 K, with the film strained to the substrate. Indices are on the axes of each space group's standard setting. Each crystal was relaxed beforehand in r²SCAN+rVV10 in VASP. The learned potential PET-MAD ranked its faces and endings, and with D3 chose the arrangement, and but for magnetic metals and some other magnets set the film's thinning and inner displacements and each slab's far face, which DFT holds as they are. r²SCAN+rVV10 in our DFT code (PAW, 480 eV, dipole correction) relaxed up to 6 Å on each side of the interface, and the same atoms of each slab alone, for up to three pairs of endings. The values are those of the pair with the highest work of separation less the cost of its two cuts, which is the potential's less what the bare slabs gain in DFT. Band edges are those of the unstrained bulk crystals in HSE06, plus any spin–orbit shift from r²SCAN in VASP, lined up by the atoms' potentials in each slab's middle, and followed to the interface along any field there.", "check_against_measurements": {"summary": "The valence offsets were compared with published measurements on 103 pairs, whatever face was measured, and the conduction offsets on 40, many of them derived from measured gaps. They were 0.91 and 0.93 eV off (root mean square). Half of the valence offsets were within 0.38 eV, but 19 missed by over 1 eV, and the worst by 3.9 eV. Sorted afterwards, those with a face that is said to be made neutral by a partly filled plane, or with a warning of a field, did no better than predicting no change, and those with a gap of over 6 eV were about 1.2 eV off. The work and the dipole are unchecked. About a fifth of the library was added after this comparison: most of its magnets, ordered alloys and semimetals, every crystal of over 24 atoms, and those with Pr, Nd or a noble gas.", "properties": {"valence offset": {"bar": "missed, with a mean error in a change of 0.92 eV, against a bar of 0.35 and 1.76 for predicting no change", "least_change_taken_as_resolved": "0.95 eV"}, "conduction offset": {"bar": "missed, with a mean error in a change of 0.70 eV, against a bar of 0.35 and 1.42 for predicting no change", "least_change_taken_as_resolved": "0.95 eV"}}}, "known_limit": "Our DFT code often warns that a k-mesh, which is shifted off Γ, lacks the crystal's symmetry. For 107 bulk crystals with that warning, the HSE06 gaps were within 0.1 eV of VASP's. Its effect on the slabs is untested.", "warnings": ["Nothing tests how far the two crystals would react in time, or whether this interface could be grown. Other faces, endings or oxygen contents can give very different values."], "substrate": {"formula": "Ga2O3", "space_group": "C2/m", "lattice_lengths_A": [12.235, 3.04, 5.807], "face": "(100)", "cells_in_the_ending": 1, "outer_planes_before_relaxing": "GaO₂, Ga at 1.0 Å, O₂ at 2.1 Å", "on_the_relaxed_bare_face": "each element's outermost atom lies at a depth of 0.0 Å for O and 0.3 Å for Ga", "hse06_gap_eV": 4.17, "r2scan_rvv10_gap_without_spin_orbit_coupling_eV": 2.97, "spin_orbit_coupling_included": true, "bare_ionisation_energy_eV": 8.14, "bare_electron_affinity_eV": 3.97}, "film": {"formula": "MgO", "space_group": "Fm-3m", "lattice_lengths_A": [4.185, 4.185, 4.185], "face": "(100)", "cells_in_the_ending": 1, "outer_planes_before_relaxing": "MgO, MgO at 2.1 Å", "on_the_relaxed_bare_face": "each element's outermost atom lies at a depth of 0.0 Å for O and 0.0 Å for Mg", "note": "The lattice lengths are the unstrained crystal's, and the bare levels the strained film's.", "hse06_gap_eV": 6.69, "r2scan_rvv10_gap_without_spin_orbit_coupling_eV": 5.78, "spin_orbit_coupling_included": false, "bare_ionisation_energy_eV": 6.34, "bare_electron_affinity_eV": -0.35}, "fit": "2 cells of MgO(100) on 1 of Ga₂O₃(100), with [011] along [010], in 17.7 Å² and 76 atoms; the film is strained by +2.7% and −1.9% in the plane and −0.1% along its normal", "values": {"valence_offset_eV": 0.51, "conduction_offset_eV": 3.03, "work_of_separation_J_per_m2": 2.13, "shortest_distance_across_A": 2.03, "interface_dipole_eV": -1.29, "alignment": "staggered (type II), with the lower conduction edge in Ga₂O₃ and the higher valence edge in MgO"}, "standard_errors": {}, "definitions": {"valence_offset_eV": "The film's valence edge less the substrate's.", "conduction_offset_eV": "The film's conduction edge less the substrate's.", "work_of_separation_J_per_m2": "The energy to part the interface into two relaxed slabs, with the film still strained.", "shortest_distance_across_A": "The shortest distance between an atom of the substrate and one of the film.", "interface_dipole_eV": "How far joining raises the film's levels against the substrate's, from where a common vacuum level puts them."}, "search": ["the learned potential PET-MAD, with D3's dispersion, relaxed 32 placings, and has a work of separation of 2.30 J/m² for this one", "Ga₂O₃ ends, before relaxing and in one cell of its face, in GaO₂, Ga at 1.0 Å, O₂ at 2.1 Å", "MgO ends, before relaxing and in one cell of its face, in MgO, MgO at 2.1 Å"], "other_endings": [], "bonding": "shortest distance across 2.03 Å (O–Ga, the film's atom first); contacts within 1.17 times their covalent radii and 0.7 Å of both atoms' shortest: O–Ga 5.7 per nm² at 2.03 Å, Mg–O 11.3 per nm² at 2.06–2.07 Å", "structure": {"cell_A": [[3.04, 0.0, 0.0], [0.0, 5.807, 0.0], [0.0, 0.0, 53.76]], "symbols": "O O Ga Ga O O Ga Ga O O O O Ga Ga O O Ga Ga O O O O Ga Ga O O Ga Ga O O O O Ga Ga O O Ga Ga O O Mg O Mg O Mg O Mg O Mg O Mg O Mg O Mg O Mg O Mg O Mg O Mg O Mg O Mg O Mg O Mg O Mg O Mg O", "substrate_atoms": 40, "positions_from_the_learned_potential_A": [[1.52, 1.22, 6.56], [1.52, 4.52, 6.58], [3.04, 5.78, 6.84], [1.52, 2.87, 7.44], [3.04, 2.85, 8.5], [3.04, 5.8, 8.73], [1.52, 5.77, 9.75], [3.04, 2.96, 10.45], [1.52, 4.15, 10.59], [1.52, 1.57, 10.66], [0.0, 2.75, 12.48], [3.04, 0.14, 12.56], [1.52, 1.35, 12.64], [0.0, 4.34, 13.45], [1.52, 4.3, 14.49], [1.52, 1.48, 14.57], [0.0, 1.44, 15.61], [1.52, 4.43, 16.42], [0.0, 5.64, 16.5], [0.0, 3.03, 16.59], [1.52, 4.21, 18.42], [1.52, 1.6, 18.51], [0.0, 2.81, 18.59], [1.52, 5.8, 19.39], [0.0, 5.76, 20.43], [0.0, 2.94, 20.52], [1.52, 2.9, 21.55], [3.04, 0.08, 22.36], [1.52, 1.29, 22.44], [1.52, 4.49, 22.53], [0.0, 5.66, 24.37], [0.0, 3.06, 24.46], [1.52, 4.26, 24.5], [0.0, 1.45, 25.32], [1.52, 1.43, 26.38], [1.52, 4.38, 26.45], [0.0, 4.36, 27.45], [1.52, 1.45, 28.3], [0.0, 2.76, 28.41], [0.0, 0.14, 28.43], [0.0, 2.9, 47.18], [1.52, 1.45, 47.2], [1.52, 1.45, 45.1], [0.0, 2.9, 45.08], [0.0, 5.81, 43.01], [1.52, 1.45, 42.99], [1.52, 1.45, 40.91], [0.0, 0.0, 40.91], [0.0, 2.9, 38.82], [1.52, 1.45, 38.82], [1.52, 1.45, 36.73], [0.0, 2.9, 36.73], [0.0, 2.9, 34.63], [1.52, 1.45, 34.67], [1.52, 1.45, 32.53], [0.0, 2.88, 32.58], [0.0, 2.97, 30.45], [1.52, 1.45, 30.39], [0.0, 0.0, 47.18], [1.52, 4.36, 47.2], [1.52, 4.36, 45.1], [0.0, 5.81, 45.08], [0.0, 2.9, 43.01], [1.52, 4.36, 42.99], [1.52, 4.36, 40.91], [0.0, 2.9, 40.91], [0.0, 0.0, 38.82], [1.52, 4.36, 38.82], [1.52, 4.36, 36.73], [0.0, 0.0, 36.73], [0.0, 0.01, 34.63], [1.52, 4.36, 34.66], [1.52, 4.35, 32.56], [0.0, 0.02, 32.58], [0.0, 5.75, 30.46], [1.52, 4.35, 30.57]], "relaxed_positions_A": [[1.52, 1.22, 6.56], [1.52, 4.52, 6.58], [3.04, 5.78, 6.84], [1.52, 2.87, 7.44], [3.04, 2.85, 8.5], [3.04, 5.8, 8.73], [1.52, 5.77, 9.75], [3.04, 2.96, 10.45], [1.52, 4.15, 10.59], [1.52, 1.57, 10.66], [0.0, 2.75, 12.48], [3.04, 0.14, 12.56], [1.52, 1.35, 12.64], [0.0, 4.34, 13.45], [1.52, 4.3, 14.49], [1.52, 1.48, 14.57], [0.0, 1.44, 15.61], [1.52, 4.43, 16.42], [0.0, 5.64, 16.5], [0.0, 3.03, 16.59], [1.52, 4.21, 18.42], [1.52, 1.6, 18.51], [0.0, 2.81, 18.59], [1.52, 5.8, 19.39], [0.0, 5.76, 20.43], [0.0, 2.94, 20.52], [1.52, 2.9, 21.55], [3.04, 0.08, 22.36], [1.52, 1.29, 22.44], [1.52, 4.49, 22.53], [0.0, 5.66, 24.36], [0.0, 3.05, 24.44], [1.52, 4.26, 24.51], [0.0, 1.45, 25.33], [1.52, 1.43, 26.37], [1.52, 4.38, 26.43], [0.0, 4.36, 27.45], [1.52, 1.45, 28.31], [0.0, 2.76, 28.39], [0.0, 0.14, 28.4], [-0.0, 2.9, 47.19], [1.52, 1.45, 47.2], [1.52, 1.45, 45.1], [-0.0, 2.9, 45.09], [-0.0, 5.81, 43.02], [1.52, 1.45, 43.0], [1.52, 1.45, 40.92], [0.0, -0.0, 40.92], [0.0, 2.9, 38.83], [1.52, 1.45, 38.83], [1.52, 1.45, 36.74], [0.0, 2.9, 36.74], [0.0, 2.9, 34.65], [1.52, 1.45, 34.65], [1.52, 1.45, 32.55], [0.0, 2.88, 32.55], [0.0, 2.97, 30.45], [1.52, 1.45, 30.35], [-0.0, -0.0, 47.19], [1.52, 4.35, 47.2], [1.52, 4.35, 45.1], [-0.0, 5.81, 45.09], [-0.0, 2.9, 43.02], [1.52, 4.35, 43.0], [1.52, 4.35, 40.92], [0.0, 2.9, 40.92], [0.0, -0.0, 38.83], [1.52, 4.35, 38.83], [1.52, 4.35, 36.74], [0.0, -0.0, 36.74], [0.0, 0.0, 34.65], [1.52, 4.35, 34.64], [1.52, 4.35, 32.56], [0.0, 0.02, 32.55], [0.0, 5.74, 30.45], [1.52, 4.35, 30.53]], "largest_force_eV_per_A": 0.01}, "run_times": ["structure search with the learned potential PET-MAD and D3 (76 atoms): 90 s on 16 vCPUs (Intel Xeon).", "r²SCAN+rVV10 potentials and edges of a bulk crystal in our DFT code, 2 runs (2 to 10 atoms): 6 s each on 16 vCPUs (AMD EPYC, Intel Xeon).", "HSE06 band edges of a bulk crystal in our DFT code, 2 runs (2 to 10 atoms): 4 to 10 s each on 16 vCPUs (AMD EPYC).", "r²SCAN+rVV10 relaxation of a slab in our DFT code, 3 runs (36 to 76 atoms): 32 to 231 s each on 16 vCPUs (AMD EPYC).", "r²SCAN+rVV10 single point of a slab in our DFT code, 3 runs (36 to 76 atoms): 11 to 65 s each on 16 vCPUs (AMD EPYC)."]}